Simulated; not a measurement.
{"reaction": "MoO2Cl2 + CO → MoOCl2 + CO2", "what": "Abstraction in the gas: CO takes O from Mo.", "about": "One reaction of two uncharged molecules in the gas. The first is a precursor for atomic layer or chemical vapour deposition, a fragment of one or the product of its earlier exchanges, and the other a co-reactant, etchant, by-product or radical that it may meet. Such reactions run where doses overlap, and are only analogues of those on a surface. The reaction was listed by rule, so the same pair may react faster in another way, and its molecules may never have been made. Each is taken as a monomer, though some, such as BH3 and many of Al's, dimerise. Formulas show which atoms are joined, and no multiple bonds.", "method": {"program": "PySCF 2.15.1, in Gaussian basis sets with density fitting. Elements beyond Kr have scalar-relativistic core potentials, and lighter ones no relativity.", "search": "The learned potential OrbMol-v2 searched each molecule's shapes, conformers and spins. It sought the path from random guesses with the bonds half made, and by drawing the free molecules together, and followed each saddle down on both sides. Isomers of one complex are taken to interconvert freely.", "structures": "The lowest few forms of each molecule and the lowest path's saddles were relaxed in ωB97X-D3(BJ), in def2-TZVP with def2-SVP on C and H. So were that path's intermediates, and the reactants' complex and the deepest one where the potential binds them by over 34 kJ/mol, in one whole spin. That functional also gave the harmonic vibrations (by finite differences), the dipoles, the Mayer bond orders and the Hirshfeld charges, whose free atoms are spherical, spin-restricted Hartree–Fock ones.", "energies": "Single points on those structures in def2-TZVPD, with no counterpoise correction. ωB97M-V is the main method, and each molecule has the spin that is lowest in it. Open shells are unrestricted, and so is a singlet saddle, pair's complex or molecule with a partly filled d shell, where ωB97X-D3(BJ) finds that lower. Those states were tested for stability only in that functional, from which the others start. The d⁰ molecules of Cr, Ru and Os were tested too, unless a doubt says otherwise, but are taken as open shells only where all four functionals prefer that by 8 kJ/mol or more, since exact exchange favours it. Other singlet molecules are restricted and untested. r²SCAN has no exact exchange, and usually puts barriers too low. Spin–orbit coupling is left out, but for the levels of free O, OH and halogen atoms, which are from separate first-order PBE0 runs in our DFT code.", "CCSD(T)": "On restricted Hartree–Fock orbitals with a frozen core, in def2-TZVPP, plus MP2's change on going to def2-QZVPP. It isn't extrapolated to a complete basis. Transition metals' outer s and p shells, and the d shells of Ga to Br and In to I, are correlated in these valence bases with no counterpoise correction, which overbinds their saddles and complexes (by up to 26 kJ/mol, or 39%, in a few tests in MP2).", "thermal_terms": "Ideal gases at 1 bar, of rigid rotors with unscaled harmonic vibrations, each in one conformer. The entropy of modes under about 100 cm⁻¹ is damped by Grimme's formula. All the methods share these terms.", "rates": "Transition-state theory from the free reactants over each saddle, with Eckart's tunnelling. That is in series with their meeting, as hard spheres 5 Å across, and with the products' parting, by detailed balance with such a meeting (or for a single product, with its falling apart at kT/h). They're forward rates, in the limit of high pressure, with any complex in a steady state. An error of 10 kJ/mol changes one eightfold at 300 °C. The shared entropies' error can be tenfold too, and isn't in the spread."}, "known_errors": ["Against measurements on small molecules, ωB97M-V missed three of our five marks. Its reaction enthalpies are off by 7 kJ/mol on average (8%) in 27 cases with no transition metal, which passed, and by 20 (24%) in 14 with one, which missed. Its 16 rates of abstraction are off threefold on average, which passed. Its 12 other rates are off twentyfold, and their changes between like cases by 106%, which missed. The worst are its only two of transition metals: Ti(NMe2)4 with NH3 is ten million times too slow, for no known reason, and Fe(CO)4 with H2, which changes spin, 20,000 times too fast. Its 20 activation energies are off by 7 kJ/mol (42%), which missed. In that order CCSD(T), which lacks that Ti case, is off by 6%, 16%, elevenfold, eightfold and 21%. Four more cases have no calculated rate. Nearly all the rates are of silanes and germanes, and none is of Mo, W, Ru, Rh or Ir, nor of an exchange between centres, a silylation, an addition to an oxo or a transfer of O.", "In 47 random cases with a rate, most of them small, a separate search from other random starts gave one over ten times higher in 1 (2%), by 300,000 times, and over ten times lower in 2.", "DFT refines only the potential's lowest saddle for a stage, unless that fails. "], "molecules": {"MoO2Cl2": {"spin": "singlet", "reacting_bonds": ["Mo–O 1.66 Å, order 1.99"], "charges_e": ["Mo +0.89"], "dipole_D": 1.02, "symmetry_number": 2}, "CO": {"spin": "singlet", "dipole_D": 0.09, "symmetry_number": 1}, "MoOCl2": {"spin": "triplet", "other_spins_over_it_kJ_mol": {"singlet, as one determinant that mixes spins (⟨S²⟩ is 0.89 in ωB97M-V), so the pure spin's gap can be twice this": {"ωB97M-V": 27.1, "PW6B95-D3(BJ)": 25.4, "PBE0-D3(BJ)": 28.3, "r²SCAN-D4": 24.1}}, "charges_e": ["Mo +0.73"], "dipole_D": 0.26, "symmetry_number": 2}, "CO2": {"spin": "singlet", "reacting_bonds": ["C–O 1.16 Å, order 2.11"], "charges_e": ["C +0.35"], "dipole_D": 0.0, "symmetry_number": 2}}, "reaction_enthalpy_at_298_K_kJ_mol": {"ωB97M-V": 28.2, "PW6B95-D3(BJ)": 27.7, "PBE0-D3(BJ)": 15.0, "r²SCAN-D4": 55.4, "CCSD(T)": 71.9, "range": "56.9 kJ/mol, 144% of their mean size", "signs": "agree"}, "of_which_zero_point_kJ_mol": 6.1, "reaction_entropy_at_298_K_J_mol_K": 15.5, "ωB97M-V_reaction_free_energy_at_1_bar_kJ_mol": {"100 °C": 22.6, "200 °C": 21.4, "300 °C": 20.4, "400 °C": 19.5}, "paths": [{"whole_spin": "singlet", "tries": 216, "path": "The lowest found. A lower one may exist.", "stages": [{"saddle_between": "the reactants' complex and the products' complex, by descents in DFT", "imaginary_mode_cm-1": "578i", "enthalpy_over_the_free_reactants_at_298_K_kJ_mol": {"ωB97M-V": 130.6, "PW6B95-D3(BJ)": 114.3, "PBE0-D3(BJ)": 98.3, "r²SCAN-D4": 91.7, "CCSD(T)": 136.8, "range": "45.1 kJ/mol, 39% of their mean size", "signs": "agree"}, "of_which_zero_point_kJ_mol": 5.5, "entropy_at_298_K_J_mol_K": -149.2, "parting": ["Mo–O 1.80 Å, order 1.28"], "forming": ["C–O 1.67 Å, order 0.44"], "other_bonds_between_the_two": ["Mo–C 2.07 Å, order 0.67"], "charge_on_the_first_reactants_atoms_e": -0.02, "structure_Å": "Mo 0.00 0.00 0.00; Cl -1.65 0.98 1.22; Cl -1.39 -0.59 -1.67; O 1.46 0.63 -0.85; O 0.49 -1.30 0.88; C 1.25 1.56 0.52; O 1.94 2.44 0.80"}], "lowest_complexes_found": [{"what": "the products' complex", "enthalpy_over_the_free_reactants_at_298_K_kJ_mol": {"ωB97M-V": 43.8, "PW6B95-D3(BJ)": 44.1, "PBE0-D3(BJ)": 33.5, "r²SCAN-D4": 71.7, "range": "38.2 kJ/mol, 79% of their mean size", "signs": "agree"}, "entropy_at_298_K_J_mol_K": -109.8, "parting": ["Mo–O 2.49 Å, order 0.12"], "forming": ["C–O 1.17 Å, order 1.81"], "other_bonds_between_the_two": ["O–O 2.32 Å, order 0.21"], "charge_on_the_first_reactants_atoms_e": -0.27, "spin_on_them": 0.0}]}, {"whole_spin": "triplet", "tries": 336, "path": "The lowest found. A lower one may exist.", "stages": [{"saddle_between": "the reactants' complex and the products' complex, by descents in DFT", "imaginary_mode_cm-1": "397i", "enthalpy_over_the_free_reactants_at_298_K_kJ_mol": {"ωB97M-V": 252.1, "PW6B95-D3(BJ)": 245.5, "PBE0-D3(BJ)": 236.0, "r²SCAN-D4": 244.7, "CCSD(T)": 284.0, "range": "48.0 kJ/mol, 19% of their mean size", "signs": "agree"}, "of_which_zero_point_kJ_mol": 0.9, "entropy_at_298_K_J_mol_K": -123.8, "parting": ["Mo–O 1.94 Å, order 0.82"], "forming": ["C–O 1.89 Å, order 0.30"], "other_bonds_between_the_two": ["Mo–C 2.28 Å, order 0.31"], "charge_on_the_first_reactants_atoms_e": -0.19, "spin_on_them": 1.76, "structure_Å": "Mo 0.00 0.00 0.00; Cl -1.28 -1.49 -1.12; Cl -1.63 1.28 0.95; O 0.84 -1.43 1.01; O 0.87 0.81 -1.14; C 1.35 0.20 1.82; O 2.04 0.25 2.71"}]}], "rates": {"whole_spin": "singlet", "°C": [100, 200, 300, 400], "log10_rate_constant_cm3_per_molecule_and_s": {"ωB97M-V": [-32.4, -28.4, -25.8, -23.9], "PW6B95-D3(BJ)": [-30.1, -26.6, -24.3, -22.7], "PBE0-D3(BJ)": [-27.9, -24.9, -22.8, -21.4], "r²SCAN-D4": [-27.0, -24.1, -22.2, -20.9], "CCSD(T)": [-33.3, -29.1, -26.4, -24.4], "range": [6.3, 5.0, 4.2, 3.5]}, "ωB97M-V_log10_chance_per_collision": [-23.1, -19.1, -16.5, -14.7], "ωB97M-V_limited_at_300_°C_by": "a saddle", "ωB97M-V_tunnelling_factor_at_the_highest_saddle": [1.2, 1.1, 1.1, 1.1]}, "doubts": ["Some of these results are doubtful; see the notes after them."], "notes_on_the_results": {"doubts": ["A complex mixes spins (⟨S²⟩ is 1.00 in ωB97M-V, for 0), so one determinant describes it poorly, and nothing was projected out.", "The rate is the singlet path's, which the products in their lowest spins can reach only by a change of spin. That crossing wasn't calculated, and can make it far slower, unless they can first form in that spin at little cost."]}, "run_times": ["search over shapes, conformers and spins, with the learned potential OrbMol-v2, 4 runs (2 to 5 atoms): 16 to 24 s each on 4 vCPUs (AMD EPYC).", "ωB97X-D3(BJ) relaxations and vibrations, and single points in four functionals, in PySCF (5 atoms): 182 s on 8 vCPUs (Intel Xeon).", "ωB97X-D3(BJ) relaxations and vibrations, and single points in four functionals, in PySCF, 2 runs (2 to 3 atoms): 20 to 24 s each on 4 vCPUs (AMD EPYC).", "ωB97X-D3(BJ) relaxations and vibrations, and single points in four functionals, in PySCF (4 atoms): 403 s on 16 vCPUs (Intel Xeon).", "search for a reaction's path, with the learned potential OrbMol-v2, 4 runs (7 atoms): 133 to 409 s each on 16 vCPUs (AMD EPYC, Intel Xeon).", "ωB97X-D3(BJ) saddle search and vibrations, and single points in four functionals, in PySCF, 2 runs (7 atoms): 1,104 to 1,726 s each on 8 vCPUs (AMD EPYC, Intel Xeon).", "ωB97X-D3(BJ) relaxation of a complex, its vibrations, and single points in four functionals, in PySCF (7 atoms): 1,156 s on 8 vCPUs (AMD EPYC).", "CCSD(T) in a triple-zeta basis, and MP2 in that and a quadruple-zeta one, in PySCF, 2 runs (7 atoms): 1,025 to 4,438 s each on 16 vCPUs (AMD EPYC).", "CCSD(T) in a triple-zeta basis, and MP2 in that and a quadruple-zeta one, in PySCF, 2 runs (4 to 5 atoms): 304 to 668 s each on 8 vCPUs (AMD EPYC).", "CCSD(T) in a triple-zeta basis, and MP2 in that and a quadruple-zeta one, in PySCF, 2 runs (2 to 3 atoms): 6 to 12 s each on 4 vCPUs (AMD EPYC)."]}